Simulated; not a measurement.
{"property": "nucleation of a metal on a surface: a small cluster, flat against heaped", "metal": "W", "atoms": 4, "substrate": "bare monoclinic HfO₂(-111)", "series": ["W clusters on bare monoclinic HfO₂(-111), by the number of atoms", "Clusters of 4 atoms on bare monoclinic HfO₂(-111), by the metal", "Clusters of 4 W atoms, by the substrate"], "slab": "The slab was cut from the bulk crystal, with 3 trilayers, of which the lowest is held. Its back is bare and relaxed. Its cell has 108 atoms.", "method": "Plane-wave PAW DFT, with a dipole correction, a 2×2 k-mesh and 0.03 eV of Gaussian smearing, from which the energies are extrapolated to none. r²SCAN+rVV10 (cutoff 570 eV) chose the structures. PBEsol (510 eV) and rev-vdW-DF2 (510 eV) relaxed those again wherever they give a value, with no wider search. All are on r²SCAN+rVV10's lattice. HSE06+D3(BJ) (510 eV) gives single points on r²SCAN+rVV10's structures. In the DFT code each final energy had a search for lower electronic states with collinear spins, which doesn't try every magnetic order. There is no spin–orbit, zero-point or thermal term, and no vibrations were calculated. The free atom is in each method's lowest state, which needn't be the real atom's.", "search": "The learned potentials PET-MAD-S v1.6.0 and PET-OMat-S v1.0.0 (with D3) and a third one relaxed 450 random, grown and altered starts, and any that split or came within 4.3 Å of its periodic image was dropped. r²SCAN+rVV10 at 450 eV on a 1×1 k-mesh shifted off Γ began to relax 20 of their low structures, and went on with 7, of which 2 had the full settings. A potential also chose some of the relaxations' steps, but every structure here ends on DFT's own forces (at most 0.06 eV/Å, or 0.08 in the other relaxed methods).", "definitions": "A cluster is heaped if an atom sits on top of others, or stands over 1.2 Å above one and clearly further from the slab, so an upright one counts. Any other is called flat, and can be tilted, puckered or even three-dimensional. Either may be a saddle. One under which a bond of the slab has parted counts apart, as reacted. Reactions, alloying and defects weren't searched for. But for their difference, the energies are of the lower of flat and heaped, and a positive binding is a gain.", "known_errors": "This method missed our own marks against measurements. In r²SCAN+rVV10, dimers' binding on metals had a median error of 47% (0.09 eV; always guessing the measured median gives 34%), too strong in 6 of 14, with the right sign in 10 of 11 changes over 0.1 eV. Lone atoms' binding, nearly all on metals, had a median error of 26% (0.53 eV; always guessing the measured median gives 15%), too strong in 21 of 26, with the right sign in 48 of 62 changes over 0.1 eV. Whether the flat cluster of six is the lower gave the observed wetting in 50 of 59 pairs, and wrongly said 'wets' in 9 and 'does not wet' in 0, while guessing that metals alone are wetted gets 50. No nitride, silica or passivated face was among these. A search of twice the effort from another seed, on 25 random pairs of this sort, ended over 0.1 eV lower for 8 of 129 structures and as much higher for 1 (by at most 1.2 eV, or 11% of that one's binding against free atoms). It found 6 forms that the first hadn't, and missed 3. With a denser mesh (and a metal one layer thicker) or a wider sheet, the binding per atom of 12 clusters of four against free atoms moved by at most 0.09 eV (2%). Heaped less flat moved by at most 0.11 eV (10% of its mean size), but for one case whose new search missed the lowest heap, by 2.0 eV.", "doubts": ["Some of these results are doubtful; see the notes after them."], "energies_eV": {"heaped less flat, for the whole cluster (positive if flat is lower)": {"r²SCAN+rVV10": 0.57, "PBEsol": 0.26, "rev-vdW-DF2": 0.32, "HSE06+D3(BJ)": 0.6}, "binding per atom, against lone adatoms": {"r²SCAN+rVV10": 2.84, "PBEsol": 3.1, "rev-vdW-DF2": 3.03, "HSE06+D3(BJ)": 2.79}, "binding of the last atom, against a lone adatom": {"r²SCAN+rVV10": 4.34, "PBEsol": 4.65, "rev-vdW-DF2": 4.53}, "energy per atom over the bulk metal": {"r²SCAN+rVV10": 3.24, "PBEsol": 3.23, "rev-vdW-DF2": 3.07}, "binding per atom, against free atoms": {"r²SCAN+rVV10": 5.11, "PBEsol": 5.92, "rev-vdW-DF2": 5.66, "HSE06+D3(BJ)": 5.0}, "binding against two clusters, of 2 and 2 atoms": {"r²SCAN+rVV10": 5.08, "PBEsol": 4.8, "rev-vdW-DF2": 4.62, "HSE06+D3(BJ)": 4.99}}, "agreement_on_the_sign": {"heaped less flat, for the whole cluster (positive if flat is lower)": "all 4 methods agree", "binding per atom, against lone adatoms": "all 4 methods agree"}, "structures_in_r²SCAN+rVV10": {"surface_cell_ang": [[11.87, 0.0], [-4.94, 11.03]], "flat": {"shape": "planar", "raised_atoms": 0, "distances_between_neighbours_ang": [2.33, 2.41, 2.43, 2.44, 2.84], "each_atom's_nearest_in_the_slab_ang": ["O 2.12", "O 2.02", "O 2.17", "O 2.19"], "heights_over_the_clean_slab's_highest_atom_but_H_ang": [1.17, 1.26, 0.89, 1.38], "largest_move_of_a_slab_atom_but_H_ang": 0.74, "bader_charge_e": 0.67, "atoms'_Hirshfeld_moments_muB": [0.9, 0.7, 0.8, -0.6], "moment_of_the_cell_muB": 2.0, "highest_filled_and_lowest_empty_level_on_the_mesh_from_the_vacuum_eV": [-4.36, -3.47], "binding_within_the_cluster_lifted_off_and_frozen_eV": 12.69, "binding_of_that_frozen_cluster_to_the_slab_eV": 7.76, "distance_to_its_periodic_image_ang": 8.0, "atoms_from_its_middle_ang": ["W 1.94 -0.03 0.00", "W -0.05 -1.39 0.08", "W 0.01 1.42 -0.29", "W -1.90 0.00 0.21"], "nearest_slab_atoms_ang": ["O -0.38 -2.96 -1.14", "O 3.16 -0.56 -1.66", "O -0.13 1.74 -2.43", "O -3.27 -0.36 -1.47", "O 0.04 3.93 -1.12", "Hf 0.96 -0.13 -2.56", "Hf -2.14 1.21 -2.41", "Hf -2.12 -2.21 -2.10", "O -1.02 -0.69 -2.83", "Hf 1.25 3.35 -2.67", "Hf 4.12 1.44 -2.04"]}, "heaped": {"shape": "three-dimensional", "raised_atoms": 1, "distances_between_neighbours_ang": [2.25, 2.3, 2.36, 2.72, 2.86, 2.92], "each_atom's_nearest_in_the_slab_ang": ["O 4.00", "O 2.10, O 2.24", "O 2.08, O 2.09", "Hf 2.80"], "heights_over_the_clean_slab's_highest_atom_but_H_ang": [2.77, 0.8, 0.78, 1.48], "largest_move_of_a_slab_atom_but_H_ang": 0.83, "bader_charge_e": 0.77, "atoms'_Hirshfeld_moments_muB": [0.0, 0.0, 0.0, 0.0], "moment_of_the_cell_muB": 0.0, "highest_filled_and_lowest_empty_level_on_the_mesh_from_the_vacuum_eV": [-3.83, -2.94], "binding_within_the_cluster_lifted_off_and_frozen_eV": 12.14, "binding_of_that_frozen_cluster_to_the_slab_eV": 7.75, "distance_to_its_periodic_image_ang": 9.7, "atoms_from_its_middle_ang": ["W -0.13 -0.52 1.31", "W -0.85 -1.34 -0.65", "W 1.47 0.44 -0.68", "W -0.50 1.42 0.02"], "nearest_slab_atoms_ang": ["O 1.16 0.36 -2.73", "O 3.26 1.27 -1.36", "O -2.65 -2.11 -1.39", "O 0.00 -3.10 -1.73", "Hf 1.85 2.48 -2.48", "O -0.75 -1.23 -3.43", "Hf -1.07 0.78 -2.65", "Hf 1.37 -1.71 -2.65", "Hf -1.70 -3.13 -3.04", "O 3.41 -1.12 -2.52", "O -2.28 2.59 -2.52"]}}, "states_in_HSE06+D3(BJ)": {"flat": {"moment_of_the_cell_muB": 2.0, "highest_filled_and_lowest_empty_level_on_the_mesh_from_the_vacuum_eV": [-4.56, -3.15]}, "heaped": {"moment_of_the_cell_muB": 0.0, "highest_filled_and_lowest_empty_level_on_the_mesh_from_the_vacuum_eV": [-3.95, -2.6]}, "clean slab": {"band_edges_from_the_vacuum_on_a_2x2_mesh_through_Gamma_eV": [-7.52, -1.91]}, "D3's_part_of_heaped_less_flat_which_can_jump_with_coordination_eV": 0.28}, "lone_adatom": {"binding_against_the_free_atom_eV": {"r²SCAN+rVV10": 2.27, "PBEsol": 2.81, "rev-vdW-DF2": 2.63, "HSE06+D3(BJ)": 2.2}, "in_r²SCAN+rVV10": {"each_atom's_nearest_in_the_slab_ang": ["O 1.96, O 2.10"], "heights_over_the_clean_slab's_highest_atom_but_H_ang": [0.57], "largest_move_of_a_slab_atom_but_H_ang": 0.41, "bader_charge_e": 0.36, "atoms'_Hirshfeld_moments_muB": [1.6], "moment_of_the_cell_muB": 2.0, "highest_filled_and_lowest_empty_level_on_the_mesh_from_the_vacuum_eV": [-4.25, -3.09]}}, "free_atom's_unpaired_electrons": {"r²SCAN+rVV10": 6.0, "PBEsol": 6.0, "rev-vdW-DF2": 6.0, "HSE06+D3(BJ)": 6.0}, "bulk_metal_cohesive_energy_eV": {"r²SCAN+rVV10": 8.35, "PBEsol": 9.14, "rev-vdW-DF2": 8.73}, "clean_slab_in_r²SCAN+rVV10": {"band_edges_from_the_vacuum_on_a_2x2_mesh_through_Gamma_eV": [-6.84, -2.35]}, "other_runs": "Those of the lone adatom, the clean slab and the other references are in this pair's record of two atoms, and each smaller cluster's in its own.", "notes_on_the_results": {"doubts": ["With 1, 2 and 3 W a reacted structure lies lower in r²SCAN+rVV10, so the intact ones that the energies use are only metastable."]}, "run_times": ["relaxations with a learned potential, and not DFT, 5 runs (112 atoms): 1 to 13 s each on one shared H100.", "search for a cluster's structures on the learned potential PET-MAD-S v1.6.0 (112 atoms): 710 s on 8 vCPUs (AMD EPYC).", "search for a cluster's structures on the learned potential PET-OMat-S v1.0.0 (112 atoms): 1,016 s on 8 vCPUs (AMD EPYC).", "r²SCAN+rVV10 points of a first look at a cluster, in the DFT code, 8 runs (112 atoms): 333 to 1,021 s each on 8 vCPUs (AMD EPYC).", "r²SCAN+rVV10 points of a first look at a cluster (first steps chosen on PET-OMat-S v1.0.0, corrected to them), in the DFT code, 7 runs (112 atoms): 414 to 2,445 s each on 8 vCPUs (AMD EPYC, Intel Xeon).", "r²SCAN+rVV10 points of a first look at a cluster (first steps chosen on PET-MAD-S v1.6.0, corrected to them), in the DFT code, 5 runs (112 atoms): 530 to 938 s each on 8 vCPUs (AMD EPYC, Intel Xeon).", "r²SCAN+rVV10 points that relax a cluster (first steps chosen on PET-OMat-S v1.0.0, corrected to them), in the DFT code, 3 runs (112 atoms): 367 to 1,429 s each on 8 vCPUs (AMD EPYC).", "r²SCAN+rVV10 points that relax a cluster, in the DFT code, 3 runs (112 atoms): 137 to 919 s each on 8 vCPUs (AMD EPYC).", "r²SCAN+rVV10 points that relax a cluster (first steps chosen on PET-MAD-S v1.6.0, corrected to them), in the DFT code (112 atoms): 441 s on 8 vCPUs (AMD EPYC).", "r²SCAN+rVV10 points that relax a cluster, with the search for lower states (first steps chosen on PET-OMat-S v1.0.0, corrected to them), in the DFT code (112 atoms): 1,518 s on 16 vCPUs (AMD EPYC).", "r²SCAN+rVV10 points that relax a cluster, with the search for lower states, in the DFT code (112 atoms): 1,640 s on 16 vCPUs (AMD EPYC).", "PBEsol points that relax a cluster, with the search for lower states (first steps chosen on PET-OMat-S v1.0.0, corrected to them), in the DFT code (112 atoms): 995 s on 16 vCPUs (AMD EPYC).", "rev-vdW-DF2 points that relax a cluster, with the search for lower states (first steps chosen on PET-OMat-S v1.0.0, corrected to them), in the DFT code (112 atoms): 790 s on 16 vCPUs (AMD EPYC).", "HSE06+D3(BJ) single point of a cluster on its slab, with the search for lower states, in the DFT code, 2 runs (112 atoms): 123 to 186 s each on one H100.", "r²SCAN+rVV10 single points of a cluster lifted off its slab, with the search for lower states, in the DFT code, 2 runs (4 atoms): 523 to 687 s each on 8 vCPUs (AMD EPYC).", "PBEsol points that relax a cluster, with the search for lower states, in the DFT code (112 atoms): 500 s on 16 vCPUs (AMD EPYC).", "rev-vdW-DF2 points that relax a cluster, with the search for lower states, in the DFT code (112 atoms): 683 s on 16 vCPUs (AMD EPYC)."]}